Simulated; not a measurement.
{"material": "P6₃/mmc Hf(10-11) on I-4 Cu₂ZnSnSe₄(100)", "family": "metals on semiconductors and insulators", "design": {"substrate": "Cu2ZnSnSe4", "film": "Hf", "fit": 1}, "method": "One abrupt interface between two stoichiometric slabs in vacuum, at 0 K, with the film strained to the substrate. Indices are on the axes of each space group's standard setting. Each crystal was relaxed beforehand in r²SCAN+rVV10 in VASP. The learned potential PET-MAD ranked its faces and endings, and with D3 chose the arrangement, and but for magnetic metals and some other magnets set the film's thinning and inner displacements and each slab's far face, which DFT holds as they are. r²SCAN+rVV10 in our DFT code (PAW, 480 eV, dipole correction) relaxed up to 6 Å on each side of the interface, and the same atoms of each slab alone, for up to three pairs of endings. The values are those of the pair with the highest work of separation less the cost of its two cuts, which is the potential's less what the bare slabs gain in DFT. Band edges are those of the unstrained bulk crystals in HSE06, plus any spin–orbit shift from r²SCAN in VASP, lined up by the atoms' potentials in each slab's middle, and followed to the interface along any field there.", "check_against_measurements": {"summary": "The barriers were compared with published measurements on 249 pairs, whatever face was measured and with a pair's two barriers related by its measured gap, and were 0.45 eV off for electrons and 0.53 for holes (root mean square), with the largest misses on wide gaps. Their differences between two substrates under one metal beat predicting none, though for electrons only narrowly without the gaps of over 5 eV, but those between two metals on one substrate didn't: they were 0.44 eV off against 0.38, though 70% of those measured at 0.2 eV or more had the right sign. The works were compared with those of 62 pairs, mostly from liquid drops on ceramics or glass and then raised by 28% (the median by which the solid metals' calculated surface energies exceed their liquids' measured surface tensions), and were 0.76 J/m² too high on average, most of all on nitrides, SiC and diamond, and their differences were worse than predicting none (1.04 against 0.54 J/m²). The dipole is unchecked. Where two metals' barriers were calculated to differ by 0.65 eV or more, the measured difference was typically a third of that, so a ranking of metals is the calculation's, and may not hold in real contacts. The 25 electron barriers that were calculated at 0.6 eV or less, with 1.5 eV or more for holes, were 0.5 eV too low on average. About a fifth of the library was added after this comparison: most of its magnets, ordered alloys and semimetals, every crystal of over 24 atoms, and those with Pr, Nd or a noble gas. Eleven electron barriers with those metals, seven of them Cr's, were then 0.77 eV off, or 0.43 without Cr on BN, which was 2.2 eV too low. Three more were stopped unfinished.", "properties": {"electron barrier": {"bar": "missed, with an error in a change of substrate of 0.63 eV, against a bar of 0.40 and 1.31 for predicting no change", "least_change_taken_as_resolved": "0.65 eV"}, "hole barrier": {"bar": "missed, with an error in a change of substrate of 0.80 eV, against a bar of 0.40 and 1.71 for predicting no change", "least_change_taken_as_resolved": "0.8 eV"}}, "failed": {"a barrier's change between two metals on one substrate": "an error of 0.44 eV, against a bar of 0.40 and 0.38 for predicting no change", "work of separation": "an error in a change of 1.04 J/m², against a bar of 0.45 and 0.54 for predicting no change"}}, "warnings": ["Nothing tests how far the two crystals would react in time, or whether this interface could be grown. Other faces, endings or oxygen contents can give very different values."], "caution": "Some of these results are doubtful; see the notes after them.", "substrate": {"formula": "Cu2ZnSnSe4", "space_group": "I-4", "lattice_lengths_A": [5.678, 5.678, 11.33], "face": "(100)", "cells_in_the_ending": 1, "outer_planes_before_relaxing": "Se₂, Cu₂ZnSn at 1.5 Å, Se₄ at 2.9 Å (the cut goes through a plane of Se₄, and leaves it partly filled, with Se₂)", "on_the_relaxed_bare_face": "each element's outermost atom lies at a depth of 0.0 Å for Se, 1.4 Å for Sn, 1.8 Å for Cu and 1.9 Å for Zn", "hse06_gap_eV": 0.76, "r2scan_rvv10_gap_without_spin_orbit_coupling_eV": 0.08, "spin_orbit_coupling_included": true, "bare_ionisation_energy_eV": 6.0, "bare_electron_affinity_eV": 5.24}, "film": {"formula": "Hf", "space_group": "P6_3/mmc", "lattice_lengths_A": [3.183, 3.183, 5.022], "face": "(10-11)", "cells_in_the_ending": 1, "outer_planes_before_relaxing": "Hf, Hf at 0.4 Å, Hf at 2.4 Å, Hf at 2.8 Å", "note": "The lattice lengths are the unstrained crystal's, and the bare levels the strained film's.", "bare_work_function_eV": 3.99}, "fit": "7 cells of Hf(10-11) on 2 of Cu₂ZnSnSe₄(100), with [10-1-2] along [010], in 128.7 Å² and 198 atoms; the film is strained by +1.7% and −0.9% in the plane and −0.2% along its normal", "values": {"electron_barrier_eV": 0.04, "hole_barrier_eV": 0.73, "work_of_separation_J_per_m2": 2.82, "shortest_distance_across_A": 2.57, "interface_dipole_eV": -1.28}, "standard_errors": {"electron_barrier_eV": 0.21, "hole_barrier_eV": 0.21, "interface_dipole_eV": 0.33, "shortest_distance_across_A": 0.02}, "definitions": {"electron_barrier_eV": "The substrate's conduction edge less the Fermi level.", "hole_barrier_eV": "The Fermi level less the substrate's valence edge.", "work_of_separation_J_per_m2": "The energy to part the interface into two relaxed slabs, with the film still strained.", "shortest_distance_across_A": "The shortest distance between an atom of the substrate and one of the film.", "interface_dipole_eV": "How far joining raises the film's levels against the substrate's, from where a common vacuum level puts them.", "standard_errors": "Rough allowances for tied endings, a field in a slab, charge in r²SCAN's bands or a semimetal's gap on the k-mesh. They aren't statistical, and leave out the method's own error."}, "search": ["the learned potential PET-MAD, with D3's dispersion, relaxed 32 placings of 2 pairs of endings, and has a work of separation of 2.85 J/m² for this one", "Cu₂ZnSnSe₄ ends, before relaxing and in one cell of its face, in Se₂, Cu₂ZnSn at 1.5 Å, Se₄ at 2.9 Å (the cut goes through a plane of Se₄, and leaves it partly filled, with Se₂)", "Hf ends, before relaxing and in one cell of its face, in Hf, Hf at 0.4 Å, Hf at 2.4 Å, Hf at 2.8 Å"], "other_endings": ["in the same DFT with Cu₂ZnSnSe₄ ending in another arrangement of the same planes, which ranks 0.03 J/m² behind: electron barrier 0.18 eV, hole barrier 0.58 eV, dipole −0.76 eV and work of separation 2.83 J/m², with a bare ionisation energy of 5.33 eV for Cu₂ZnSnSe₄ and Hf–Se nearest across (its joined cell's furthest atom, of Se, moved 1.98 Å; less sure, for charge in r²SCAN's own bands, a rearranged joined cell and the start of a reaction or of mixing)", "another pair of endings ties with the first, in this ranking or in the potential's alone, so its values could have come first"], "bonding": "shortest distance across 2.57 Å (Hf–Se, the film's atom first); contacts within 1.17 times their covalent radii and 0.7 Å of both atoms' shortest: Hf–Se 18.7 per nm² at 2.57–3.21 Å, Hf–Cu 7.8 per nm² at 2.67–3.01 Å, Hf–Zn 4.7 per nm² at 2.78–3.06 Å, Hf–Sn 3.1 per nm² at 2.91–3.20 Å", "structure": {"cell_A": [[-11.357, 0.0, 0.0], [-5.678, -11.33, 0.0], [0.0, 0.0, 48.0]], "symbols": "Se Se Cu Cu Zn Sn Se Se Se Se Cu Cu Zn Sn Se Se Se Se Cu Cu Zn Sn Se Se Se Se Cu Cu Zn Sn Se Se Se Se Cu Cu Zn Sn Se Se Se Se Cu Cu Zn Sn Se Se Se Se Cu Cu Zn Sn Se Se Se Se Cu Cu Zn Sn Se Se Se Se Cu Cu Zn Sn Se Se Se Se Cu Cu Zn Sn Se Se Se Se Cu Cu Zn Sn Se Se Se Se Cu Cu Zn Sn Se Se Se Se Cu Cu Zn Sn Se Se Se Se Cu Cu Zn Sn Se Se Se Se Cu Cu Zn Sn Se Se Se Se Cu Cu Zn Sn Se Se Hf Hf Hf Hf Hf Hf Hf Hf Hf Hf Hf Hf Hf Hf Hf Hf Hf Hf Hf Hf Hf Hf Hf Hf Hf Hf Hf Hf Hf Hf Hf Hf Hf Hf Hf Hf Hf Hf Hf Hf Hf Hf Hf Hf Hf Hf Hf Hf Hf Hf Hf Hf Hf Hf Hf Hf Hf Hf Hf Hf Hf Hf Hf Hf Hf Hf Hf Hf Hf Hf", "substrate_atoms": 128, "positions_from_the_learned_potential_A": [[-6.96, -10.04, 7.22], [-10.05, -6.89, 7.14], [-8.79, -6.32, 8.93], [-11.36, -2.83, 9.84], [-8.29, -10.62, 8.99], [-11.32, -8.39, 8.61], [-9.84, -4.44, 10.14], [-7.22, -1.25, 10.18], [-7.13, -7.1, 10.34], [-10.02, -9.9, 10.37], [-0.05, -0.08, 11.68], [-8.54, -8.52, 11.68], [-11.36, -5.67, 11.68], [-8.54, -2.85, 11.72], [-7.15, -9.97, 13.02], [-9.84, -7.02, 13.07], [-10.04, -1.36, 13.18], [-7.04, -4.31, 13.22], [-8.52, -5.67, 14.54], [-11.36, -2.83, 14.54], [-8.52, -0.0, 14.54], [-11.36, -8.5, 14.54], [-9.99, -4.31, 15.86], [-7.0, -1.36, 15.91], [-7.2, -7.02, 16.02], [-9.88, -9.97, 16.06], [-5.68, 0.0, 17.38], [-8.52, -8.5, 17.38], [-11.36, -5.67, 17.38], [-8.52, -2.83, 17.38], [-7.15, -9.97, 18.7], [-9.84, -7.02, 18.75], [-10.04, -1.36, 18.85], [-7.04, -4.31, 18.9], [-8.52, -5.67, 20.22], [-11.36, -2.83, 20.22], [-2.84, 0.0, 20.22], [-11.36, -8.5, 20.22], [-9.99, -4.31, 21.54], [-7.0, -1.36, 21.59], [-7.2, -7.02, 21.69], [-9.88, -9.97, 21.74], [-5.68, 0.0, 23.06], [-8.52, -8.5, 23.06], [-11.36, -5.67, 23.06], [-8.52, -2.83, 23.06], [-7.15, -9.97, 24.38], [-9.84, -7.02, 24.43], [-10.08, -1.35, 24.54], [-7.01, -4.32, 24.55], [-8.67, -5.43, 25.8], [-11.48, -2.66, 26.0], [-8.34, -11.32, 25.92], [-11.35, -8.55, 25.88], [-10.39, -4.49, 27.16], [-7.46, -1.82, 27.1], [-8.24, -7.49, 29.08], [-9.97, -10.09, 27.43], [-5.55, -0.68, 27.6], [-10.59, -8.66, 29.37], [-10.8, -5.8, 29.14], [-8.0, -4.31, 28.2], [-8.56, -0.04, 29.4], [-5.43, -3.97, 30.27], [-12.64, -10.04, 7.22], [-4.37, -6.89, 7.14], [-14.47, -6.32, 8.93], [-5.68, -2.83, 9.84], [-13.96, -10.62, 8.99], [-5.64, -8.39, 8.61], [-4.16, -4.44, 10.14], [-1.54, -1.25, 10.18], [-12.81, -7.1, 10.34], [-15.7, -9.9, 10.37], [-5.73, -0.08, 11.68], [-14.22, -8.52, 11.68], [-5.68, -5.67, 11.68], [-2.86, -2.85, 11.72], [-12.83, -9.97, 13.02], [-4.16, -7.02, 13.07], [-4.36, -1.36, 13.18], [-12.72, -4.31, 13.22], [-14.2, -5.67, 14.54], [-5.68, -2.83, 14.54], [-2.84, -0.0, 14.54], [-5.68, -8.5, 14.54], [-4.31, -4.31, 15.86], [-1.32, -1.36, 15.91], [-12.87, -7.02, 16.02], [-15.56, -9.97, 16.06], [-11.36, 0.0, 17.38], [-14.2, -8.5, 17.38], [-5.68, -5.67, 17.38], [-2.84, -2.83, 17.38], [-12.83, -9.97, 18.7], [-4.16, -7.02, 18.75], [-4.36, -1.36, 18.85], [-12.72, -4.31, 18.9], [-14.2, -5.67, 20.22], [-5.68, -2.83, 20.22], [-8.52, 0.0, 20.22], [-5.68, -8.5, 20.22], [-4.31, -4.31, 21.54], [-1.32, -1.36, 21.59], [-12.87, -7.02, 21.69], [-15.56, -9.97, 21.74], [-11.36, 0.0, 23.06], [-14.2, -8.5, 23.06], [-5.68, -5.67, 23.06], [-2.84, -2.83, 23.06], [-12.83, -9.97, 24.38], [-4.16, -7.02, 24.43], [-4.27, -1.28, 24.54], [-12.7, -4.27, 24.62], [-14.16, -5.73, 25.96], [-5.69, -2.67, 25.77], [-14.39, -11.18, 25.92], [-6.22, -7.94, 25.91], [-4.26, -4.21, 27.08], [-1.18, -1.06, 27.51], [-12.86, -7.22, 27.58], [-15.85, -9.58, 27.18], [-5.2, -10.29, 29.38], [-14.69, -8.26, 28.88], [-2.97, -5.49, 28.75], [-2.78, -2.73, 28.7], [-5.33, -0.67, 30.15], [-11.03, -2.5, 30.12], [-4.66, -0.76, 40.86], [-7.79, -0.76, 40.47], [-5.9, -2.37, 38.61], [-8.98, -2.38, 38.12], [-7.19, -0.76, 36.14], [-4.58, -2.38, 35.71], [-8.49, -2.37, 33.73], [-5.88, -0.77, 33.18], [-3.76, -2.36, 31.49], [-7.32, -2.26, 30.73], [-10.34, -2.38, 40.86], [-2.12, -2.38, 40.47], [-11.58, -3.99, 38.61], [-3.31, -4.0, 38.12], [-1.51, -2.38, 36.14], [-10.26, -4.0, 35.71], [-2.83, -4.07, 33.77], [-11.67, -2.41, 33.18], [-9.61, -4.11, 31.52], [-12.8, -4.3, 30.94], [-10.34, -5.62, 40.86], [-13.47, -5.62, 40.47], [-11.58, -7.23, 38.61], [-14.66, -7.24, 38.12], [-12.86, -5.62, 36.14], [-10.26, -7.24, 35.71], [-14.07, -7.29, 33.68], [-11.55, -5.58, 33.38], [-9.83, -7.21, 31.44], [-12.8, -7.22, 30.47], [-4.66, -4.0, 40.86], [-7.79, -4.0, 40.47], [-5.9, -5.61, 38.61], [-8.98, -5.62, 38.12], [-7.19, -4.0, 36.14], [-4.58, -5.62, 35.71], [-8.44, -5.66, 33.76], [-5.94, -3.96, 33.16], [-3.97, -5.82, 31.4], [-7.24, -5.72, 30.8], [-10.34, -8.86, 40.86], [-13.47, -8.86, 40.47], [-11.58, -10.47, 38.61], [-14.66, -10.47, 38.12], [-12.86, -8.85, 36.14], [-10.26, -10.47, 35.71], [-14.11, -10.47, 33.78], [-11.48, -8.9, 33.39], [-9.55, -10.35, 31.52], [-12.67, -10.08, 30.96], [-4.66, -7.24, 40.86], [-7.79, -7.24, 40.47], [-5.9, -8.85, 38.61], [-8.98, -8.86, 38.12], [-7.19, -7.23, 36.14], [-4.58, -8.85, 35.71], [-8.42, -8.77, 33.78], [-5.81, -7.21, 33.26], [-15.36, -8.89, 31.42], [-7.03, -8.89, 30.92], [-16.02, -10.47, 40.86], [-7.79, -10.47, 40.47], [-11.58, -0.75, 38.61], [-3.31, -0.76, 38.12], [-7.19, -10.47, 36.14], [-10.26, -0.76, 35.71], [-2.8, -0.7, 33.77], [-5.9, -10.45, 33.34], [-9.77, -0.68, 31.57], [-1.42, -0.61, 30.66]], "relaxed_positions_A": [[-6.96, -10.04, 7.22], [-10.05, -6.89, 7.14], [-8.79, -6.32, 8.93], [-11.36, -2.83, 9.84], [-8.29, -10.62, 8.99], [-11.32, -8.39, 8.61], [-9.84, -4.44, 10.14], [-7.22, -1.25, 10.18], [-7.13, -7.1, 10.34], [-10.02, -9.9, 10.37], [-0.05, -0.08, 11.68], [-8.54, -8.52, 11.68], [-11.36, -5.67, 11.68], [-8.54, -2.85, 11.72], [-7.15, -9.97, 13.02], [-9.84, -7.02, 13.07], [-10.04, -1.36, 13.18], [-7.04, -4.31, 13.22], [-8.52, -5.67, 14.54], [-11.36, -2.83, 14.54], [-8.52, 0.0, 14.54], [-11.36, -8.5, 14.54], [-9.99, -4.31, 15.86], [-7.0, -1.36, 15.91], [-7.2, -7.02, 16.02], [-9.88, -9.97, 16.06], [-5.68, 0.0, 17.38], [-8.52, -8.5, 17.38], [-11.36, -5.67, 17.38], [-8.52, -2.83, 17.38], [-7.15, -9.97, 18.7], [-9.84, -7.02, 18.75], [-10.04, -1.36, 18.85], [-7.04, -4.31, 18.9], [-8.52, -5.67, 20.22], [-11.36, -2.83, 20.22], [-2.84, 0.0, 20.22], [-11.36, -8.5, 20.22], [-9.99, -4.31, 21.54], [-7.0, -1.36, 21.59], [-7.2, -7.02, 21.69], [-9.88, -9.97, 21.74], [-5.68, 0.0, 23.06], [-8.52, -8.5, 23.06], [-11.36, -5.67, 23.06], [-8.52, -2.83, 23.06], [-7.15, -9.97, 24.38], [-9.84, -7.02, 24.43], [-10.06, -1.34, 24.6], [-6.99, -4.26, 24.57], [-8.35, -5.79, 25.84], [-11.4, -2.71, 26.12], [-8.36, -11.34, 25.94], [-11.34, -8.55, 25.86], [-10.19, -4.61, 27.07], [-7.47, -2.19, 27.57], [-8.24, -7.75, 29.2], [-10.07, -10.19, 27.39], [-5.61, -0.83, 27.65], [-10.66, -8.74, 29.37], [-10.99, -5.81, 28.98], [-7.87, -4.7, 28.29], [-8.53, 0.12, 29.29], [-5.37, -4.04, 30.27], [-12.64, -10.04, 7.22], [-4.37, -6.89, 7.14], [-14.47, -6.32, 8.93], [-5.68, -2.83, 9.84], [-13.96, -10.62, 8.99], [-5.64, -8.39, 8.61], [-4.16, -4.44, 10.14], [-1.54, -1.25, 10.18], [-12.81, -7.1, 10.34], [-15.7, -9.9, 10.37], [-5.73, -0.08, 11.68], [-14.22, -8.52, 11.68], [-5.68, -5.67, 11.68], [-2.86, -2.85, 11.72], [-12.83, -9.97, 13.02], [-4.16, -7.02, 13.07], [-4.36, -1.36, 13.18], [-12.72, -4.31, 13.22], [-14.2, -5.67, 14.54], [-5.68, -2.83, 14.54], [-2.84, 0.0, 14.54], [-5.68, -8.5, 14.54], [-4.31, -4.31, 15.86], [-1.32, -1.36, 15.91], [-12.87, -7.02, 16.02], [-15.56, -9.97, 16.06], [-11.36, 0.0, 17.38], [-14.2, -8.5, 17.38], [-5.68, -5.67, 17.38], [-2.84, -2.83, 17.38], [-12.83, -9.97, 18.7], [-4.16, -7.02, 18.75], [-4.36, -1.36, 18.85], [-12.72, -4.31, 18.9], [-14.2, -5.67, 20.22], [-5.68, -2.83, 20.22], [-8.52, 0.0, 20.22], [-5.68, -8.5, 20.22], [-4.31, -4.31, 21.54], [-1.32, -1.36, 21.59], [-12.87, -7.02, 21.69], [-15.56, -9.97, 21.74], [-11.36, 0.0, 23.06], [-14.2, -8.5, 23.06], [-5.68, -5.67, 23.06], [-2.84, -2.83, 23.06], [-12.83, -9.97, 24.38], [-4.16, -7.02, 24.43], [-4.31, -1.32, 24.59], [-12.65, -4.24, 24.61], [-14.13, -5.71, 25.9], [-5.71, -2.69, 25.94], [-14.78, -10.69, 25.63], [-6.37, -7.8, 25.79], [-4.13, -4.16, 27.11], [-1.12, -1.01, 27.52], [-12.86, -7.24, 27.51], [-16.06, -9.35, 27.21], [-5.23, -10.36, 29.33], [-14.85, -8.08, 28.87], [-3.01, -5.59, 28.81], [-2.46, -2.91, 28.71], [-5.2, -0.68, 30.14], [-10.94, -2.51, 30.13], [-4.53, -0.79, 40.85], [-7.66, -0.79, 40.46], [-5.77, -2.4, 38.61], [-8.85, -2.41, 38.11], [-7.05, -0.79, 36.14], [-4.45, -2.41, 35.71], [-8.37, -2.43, 33.7], [-5.8, -0.82, 33.16], [-3.72, -2.4, 31.51], [-7.26, -2.25, 30.44], [-10.21, -2.41, 40.85], [-1.98, -2.41, 40.46], [-11.44, -4.02, 38.61], [-3.17, -4.03, 38.11], [-1.37, -2.41, 36.14], [-10.12, -4.03, 35.71], [-2.73, -4.09, 33.75], [-11.53, -2.43, 33.15], [-9.51, -4.19, 31.46], [-12.65, -4.41, 30.95], [-10.21, -5.65, 40.85], [-13.34, -5.65, 40.46], [-11.44, -7.26, 38.61], [-14.53, -7.27, 38.11], [-12.73, -5.65, 36.14], [-10.12, -7.27, 35.71], [-13.92, -7.36, 33.62], [-11.43, -5.59, 33.41], [-9.8, -7.21, 31.43], [-12.8, -7.3, 30.48], [-4.53, -4.03, 40.85], [-7.66, -4.03, 40.46], [-5.77, -5.64, 38.61], [-8.85, -5.65, 38.11], [-7.05, -4.03, 36.14], [-4.45, -5.65, 35.71], [-8.33, -5.68, 33.78], [-5.86, -3.98, 33.12], [-3.89, -5.86, 31.45], [-7.12, -5.86, 30.85], [-10.21, -8.89, 40.85], [-13.34, -8.89, 40.46], [-11.44, -10.5, 38.61], [-14.53, -10.51, 38.11], [-12.73, -8.88, 36.14], [-10.12, -10.5, 35.71], [-14.0, -10.49, 33.8], [-11.35, -8.96, 33.41], [-9.47, -10.31, 31.48], [-12.63, -10.14, 31.01], [-4.53, -7.27, 40.85], [-7.66, -7.27, 40.46], [-5.77, -8.88, 38.61], [-8.85, -8.89, 38.11], [-7.05, -7.27, 36.14], [-4.45, -8.89, 35.71], [-8.29, -8.81, 33.79], [-5.7, -7.27, 33.32], [-15.28, -8.92, 31.37], [-6.92, -9.0, 31.03], [-15.88, -10.51, 40.85], [-7.66, -10.51, 40.46], [-11.44, -0.79, 38.61], [-3.17, -0.79, 38.11], [-7.05, -10.5, 36.14], [-10.12, -0.79, 35.71], [-2.69, -0.7, 33.73], [-5.76, -10.5, 33.38], [-9.65, -0.68, 31.51], [-1.36, -0.66, 30.7]], "largest_force_eV_per_A": 0.044}, "notes_on_the_results": {"known_limit": "Against measurements of liquid metals on crystals with a gap, this method's works of separation did worse than predicting no change. They are those of ideal, clean faces, and can be many times the measured ones, above all on diamond, SiC and nitrides. Our DFT code often warns that a k-mesh, which is shifted off Γ, lacks the crystal's symmetry. For 107 bulk crystals with that warning, the HSE06 gaps were within 0.1 eV of VASP's. Its effect on the slabs is untested. ", "warnings": ["Cu₂ZnSnSe₄'s bare levels, and so the dipole, are those of its partly filled plane, and may be far from a real surface's. So may the line-up, where the crystals hardly bond.", "r²SCAN all but closes Cu₂ZnSnSe₄'s gap, so its edges are less sure.", "The Fermi level has reached r²SCAN's own conduction band, whose carriers hold it back, so the barriers are less sure. The edges are read just behind the relaxed atoms.", "The joined cell has rearranged, moving an atom of Zn in Cu₂ZnSnSe₄ by 2.7 Å, and another search could end elsewhere.", "The crystals have begun to react or mix, and the values include that. These atoms have lost at least half of their shortest bonds to their own crystal, and are bonded to the other: 1 Se of Cu₂ZnSnSe₄ (from Zn to Hf) and 4 Se of Cu₂ZnSnSe₄ (from Sn to Hf)."]}, "run_times": ["structure search with the learned potential PET-MAD and D3 (198 atoms): 547 s on 16 vCPUs (AMD EPYC).", "r²SCAN+rVV10 potentials and edges of a bulk crystal in our DFT code (8 atoms): 9 s on 16 vCPUs (AMD EPYC).", "HSE06 band edges of a bulk crystal in our DFT code (8 atoms): 23 s on 16 vCPUs (Intel Xeon).", "r²SCAN+rVV10 relaxation of a slab in our DFT code, 6 runs (70 to 198 atoms): 195 to 4,669 s each on 16 vCPUs (Intel Xeon).", "r²SCAN+rVV10 single point of a slab in our DFT code, 3 runs (128 to 198 atoms): 238 to 2,193 s each on 60 vCPUs (Intel Xeon).", "r²SCAN+rVV10 single point of a slab in our DFT code, 2 runs (70 to 128 atoms): 106 to 581 s each on 16 vCPUs (Intel Xeon)."]}